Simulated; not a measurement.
{"material": "Cmc2₁ SrBi₂Ta₂O₉(110) on P6₃/mmc MoS₂(0001)", "family": "junctions of semiconductors and insulators", "design": {"substrate": "MoS2", "film": "SrBi2Ta2O9", "fit": 1}, "method": "One abrupt interface between two stoichiometric slabs in vacuum, at 0 K, with the film strained to the substrate. Indices are on the axes of each space group's standard setting. Each crystal was relaxed beforehand in r²SCAN+rVV10 in VASP. The learned potential PET-MAD ranked its faces and endings, and with D3 chose the arrangement, and but for magnetic metals and some other magnets set the film's thinning and inner displacements and each slab's far face, which DFT holds as they are. r²SCAN+rVV10 in our DFT code (PAW, 480 eV, dipole correction) relaxed up to 6 Å on each side of the interface, and the same atoms of each slab alone, for up to three pairs of endings. The values are those of the pair with the highest work of separation less the cost of its two cuts, which is the potential's less what the bare slabs gain in DFT. Band edges are those of the unstrained bulk crystals in HSE06, plus any spin–orbit shift from r²SCAN in VASP, lined up by the atoms' potentials in each slab's middle, and followed to the interface along any field there.", "check_against_measurements": {"summary": "The valence offsets were compared with published measurements on 103 pairs, whatever face was measured, and the conduction offsets on 40, many of them derived from measured gaps. They were 0.91 and 0.93 eV off (root mean square). Half of the valence offsets were within 0.38 eV, but 19 missed by over 1 eV, and the worst by 3.9 eV. Sorted afterwards, those with a face that is said to be made neutral by a partly filled plane, or with a warning of a field, did no better than predicting no change, and those with a gap of over 6 eV were about 1.2 eV off. The work and the dipole are unchecked. About a fifth of the library was added after this comparison: most of its magnets, ordered alloys and semimetals, every crystal of over 24 atoms, and those with Pr, Nd or a noble gas.", "properties": {"valence offset": {"bar": "missed, with a mean error in a change of 0.92 eV, against a bar of 0.35 and 1.76 for predicting no change", "least_change_taken_as_resolved": "0.95 eV"}, "conduction offset": {"bar": "missed, with a mean error in a change of 0.70 eV, against a bar of 0.35 and 1.42 for predicting no change", "least_change_taken_as_resolved": "0.95 eV"}}}, "known_limit": "Our DFT code often warns that a k-mesh, which is shifted off Γ, lacks the crystal's symmetry. For 107 bulk crystals with that warning, the HSE06 gaps were within 0.1 eV of VASP's. Its effect on the slabs is untested.", "warnings": ["Only those faces of SrBi₂Ta₂O₉ that have small cells were tried, so it may have one of lower energy.", "Nothing tests how far the two crystals would react in time, or whether this interface could be grown. Other faces, endings or oxygen contents can give very different values."], "caution": "Some of these results are doubtful; see the notes after them.", "substrate": {"formula": "MoS2", "space_group": "P6_3/mmc", "lattice_lengths_A": [3.175, 3.175, 12.402], "face": "(0001)", "cells_in_the_ending": 1, "outer_planes_before_relaxing": "S, Mo at 1.6 Å", "on_the_relaxed_bare_face": "each element's outermost atom lies at a depth of 0.0 Å for S and 1.6 Å for Mo", "hse06_gap_eV": 1.45, "r2scan_rvv10_gap_without_spin_orbit_coupling_eV": 1.01, "spin_orbit_coupling_included": true, "bare_ionisation_energy_eV": 5.73, "bare_electron_affinity_eV": 4.29}, "film": {"formula": "SrBi2Ta2O9", "space_group": "Cmc2_1", "lattice_lengths_A": [24.755, 5.533, 5.518], "face": "(110)", "cells_in_the_ending": 1, "outer_planes_before_relaxing": "O, BiO at 1.0 Å, TaO₂ at 1.5 Å, SrO₂ at 1.9 Å (the cut goes through a plane of BiO₃, and leaves it partly filled, with O)", "on_the_relaxed_bare_face": "each element's outermost atom lies at a depth of 0.0 Å for O, 0.8 Å for Bi, 1.1 Å for Ta and 1.3 Å for Sr", "note": "The lattice lengths are the unstrained crystal's, and the bare levels the strained film's.", "hse06_gap_eV": 3.74, "r2scan_rvv10_gap_without_spin_orbit_coupling_eV": 2.9, "spin_orbit_coupling_included": true, "bare_ionisation_energy_eV": 7.32, "bare_electron_affinity_eV": 3.58}, "fit": "1 cell of SrBi₂Ta₂O₉(110) on 8 of MoS₂(0001), with [001] along [1-100], in 69.8 Å² and 208 atoms; the film is strained by +0.1% and −0.4% in the plane and +0.3% along its normal", "values": {"valence_offset_eV": -1.43, "conduction_offset_eV": 0.86, "work_of_separation_J_per_m2": 0.33, "shortest_distance_across_A": 2.79, "interface_dipole_eV": 0.16, "alignment": "straddling (type I), with the lower conduction edge in MoS₂ and the higher valence edge in MoS₂"}, "standard_errors": {"valence_offset_eV": 0.06, "conduction_offset_eV": 0.06, "interface_dipole_eV": 0.04, "shortest_distance_across_A": 0.05}, "definitions": {"valence_offset_eV": "The film's valence edge less the substrate's.", "conduction_offset_eV": "The film's conduction edge less the substrate's.", "work_of_separation_J_per_m2": "The energy to part the interface into two relaxed slabs, with the film still strained.", "shortest_distance_across_A": "The shortest distance between an atom of the substrate and one of the film.", "interface_dipole_eV": "How far joining raises the film's levels against the substrate's, from where a common vacuum level puts them.", "standard_errors": "Rough allowances for tied endings, a field in a slab, charge in r²SCAN's bands or a semimetal's gap on the k-mesh. They aren't statistical, and leave out the method's own error."}, "search": ["the learned potential PET-MAD, with D3's dispersion, relaxed 48 placings of 3 pairs of endings, and has a work of separation of 0.39 J/m² for this one", "MoS₂ ends, before relaxing and in one cell of its face, in S, Mo at 1.6 Å", "SrBi₂Ta₂O₉ ends, before relaxing and in one cell of its face, in O, BiO at 1.0 Å, TaO₂ at 1.5 Å, SrO₂ at 1.9 Å (the cut goes through a plane of BiO₃, and leaves it partly filled, with O)"], "other_endings": ["in the same DFT with SrBi₂Ta₂O₉ ending in O, BiO at 0.8 Å, TaO₂ at 1.3 Å, SrO₂ at 1.7 Å (the cut goes through a plane of BiO₂, and leaves it partly filled, with O), which ranks 0.01 J/m² behind: valence offset −1.30 eV, conduction offset +0.98 eV, dipole +0.07 eV and work of separation 0.32 J/m², with a bare ionisation energy of 7.11 eV for SrBi₂Ta₂O₉ and O–S nearest across (its joined cell's furthest atom, of O, moved 0.42 Å)", "in the same DFT with SrBi₂Ta₂O₉ ending in BiO, O at 0.4 Å, O at 0.7 Å, Ta at 1.2 Å (the cut goes through a plane of BiO₃, and leaves it partly filled, with BiO), which ranks 0.05 J/m² behind: valence offset −1.25 eV, conduction offset +1.04 eV, dipole −0.14 eV and work of separation 0.26 J/m², with a bare ionisation energy of 6.85 eV for SrBi₂Ta₂O₉ and O–S nearest across (its joined cell's furthest atom, of O, moved 1.22 Å; less sure, for a rearranged joined cell)", "another pair of endings ties with the first, in this ranking or in the potential's alone, so its values could have come first"], "bonding": "shortest distance across 2.79 Å (O–S, the film's atom first); contacts within 1.17 times their covalent radii and 0.7 Å of both atoms' shortest: Sr–S 1.4 per nm² at 3.36 Å", "structure": {"cell_A": [[0.0, 5.499, 0.0], [-12.699, 0.0, 0.0], [0.0, 0.0, 60.48]], "symbols": "S Mo S S Mo S S Mo S S Mo S S Mo S S Mo S S Mo S S Mo S S Mo S S Mo S S Mo S S Mo S S Mo S S Mo S S Mo S S Mo S S Mo S S Mo S S Mo S S Mo S S Mo S S Mo S S Mo S S Mo S S Mo S S Mo S S Mo S S Mo S S Mo S S Mo S S Mo S S Mo S O O Bi O Ta O O Sr O Ta O O O Bi Bi O O O Ta O Sr O O Ta O O Bi O O Bi O O Ta O O Sr O Ta O O O Bi Bi O O O Ta O Sr O O Ta O O Bi O O Bi O O Ta O O Sr O Ta O O O Bi Bi O O O Ta O Sr O O Ta O O Bi O O Bi O O Ta O O Sr O Ta O O O Bi Bi O O O Ta O Sr O O Ta O Bi O O", "substrate_atoms": 96, "positions_from_the_learned_potential_A": [[-7.94, 0.92, 7.36], [-9.53, 1.83, 8.91], [-7.94, 0.92, 10.47], [-9.52, 1.83, 13.52], [-7.94, 0.92, 15.07], [-9.52, 1.83, 16.63], [-7.94, 0.92, 19.72], [-9.52, 1.83, 21.28], [-7.94, 0.92, 22.83], [-9.52, 1.83, 25.84], [-7.94, 0.92, 27.41], [-9.53, 1.84, 28.96], [-9.53, 3.67, 7.36], [-11.11, 4.58, 8.91], [-9.53, 3.67, 10.47], [-11.11, 4.58, 13.52], [-9.52, 3.67, 15.07], [-11.11, 4.58, 16.63], [-9.52, 3.67, 19.72], [-11.11, 4.58, 21.28], [-9.52, 3.67, 22.83], [-11.1, 4.59, 25.84], [-9.52, 3.66, 27.4], [-11.1, 4.59, 28.94], [-4.76, 0.92, 7.36], [-6.35, 1.83, 8.91], [-4.76, 0.92, 10.47], [-6.35, 1.83, 13.52], [-4.76, 0.92, 15.07], [-6.35, 1.83, 16.63], [-4.76, 0.92, 19.72], [-6.35, 1.83, 21.28], [-4.76, 0.92, 22.83], [-6.34, 1.84, 25.86], [-4.77, 0.94, 27.43], [-6.36, 1.85, 28.98], [-6.35, 3.67, 7.36], [-7.94, 4.58, 8.91], [-6.35, 3.67, 10.47], [-7.94, 4.58, 13.52], [-6.35, 3.67, 15.07], [-7.94, 4.58, 16.63], [-6.35, 3.67, 19.72], [-7.94, 4.58, 21.28], [-6.35, 3.67, 22.83], [-7.94, 4.59, 25.85], [-6.36, 3.67, 27.41], [-7.95, 4.58, 28.96], [-1.59, 0.92, 7.36], [-3.18, 1.83, 8.91], [-1.59, 0.92, 10.47], [-3.17, 1.83, 13.52], [-1.59, 0.92, 15.07], [-3.17, 1.83, 16.63], [-1.59, 0.92, 19.72], [-3.17, 1.83, 21.28], [-1.59, 0.92, 22.83], [-3.17, 1.84, 25.87], [-1.56, 0.93, 27.41], [-3.15, 1.87, 28.97], [-3.18, 3.67, 7.36], [-4.76, 4.58, 8.91], [-3.18, 3.67, 10.47], [-4.76, 4.58, 13.52], [-3.17, 3.67, 15.07], [-4.76, 4.58, 16.63], [-3.17, 3.67, 19.72], [-4.76, 4.58, 21.28], [-3.17, 3.67, 22.83], [-4.76, 4.6, 25.87], [-3.16, 3.68, 27.41], [-4.77, 4.59, 28.96], [-11.11, 0.92, 7.36], [-0.0, 1.83, 8.91], [-11.11, 0.92, 10.47], [-0.0, 1.83, 13.52], [-11.11, 0.92, 15.07], [-0.0, 1.83, 16.63], [-11.11, 0.92, 19.72], [-0.0, 1.83, 21.28], [-11.11, 0.92, 22.83], [-12.69, 1.83, 25.83], [-11.1, 0.92, 27.39], [-12.67, 1.84, 28.95], [-0.0, 3.67, 7.36], [-1.59, 4.58, 8.91], [-0.0, 3.67, 10.47], [-1.59, 4.58, 13.52], [-0.0, 3.67, 15.07], [-1.59, 4.58, 16.63], [-0.0, 3.67, 19.72], [-1.59, 4.58, 21.28], [-0.0, 3.67, 22.83], [-1.58, 4.59, 25.84], [-12.68, 3.66, 27.38], [-1.56, 4.58, 28.92], [-2.18, 2.81, 53.12], [-10.94, 2.8, 52.28], [-5.28, 1.29, 52.28], [-4.12, 4.78, 52.23], [-2.33, 4.2, 51.98], [-0.34, 4.67, 52.06], [-6.84, 2.7, 51.52], [-0.39, 1.61, 51.86], [-6.8, 0.06, 51.5], [-11.24, 4.14, 51.1], [-2.28, 3.12, 50.47], [-2.25, 0.37, 50.58], [-9.54, 4.51, 50.44], [-8.32, 1.33, 50.45], [-5.98, 4.04, 50.12], [-4.67, 1.67, 50.29], [-12.03, 3.05, 49.83], [-11.88, 0.34, 49.88], [-3.0, 1.59, 49.32], [-7.42, 2.82, 48.9], [-1.1, 4.42, 48.74], [-7.43, 0.07, 48.83], [-1.17, 1.67, 48.51], [-11.76, 1.57, 48.43], [-9.92, 1.81, 48.37], [-3.48, 3.09, 48.03], [-8.95, 4.01, 47.97], [-3.49, 0.34, 47.93], [-12.06, 3.11, 47.13], [-6.57, 1.26, 47.07], [-12.11, 0.36, 46.95], [-5.66, 4.41, 46.67], [-3.78, 4.37, 46.59], [-1.69, 4.42, 46.38], [-8.07, 2.78, 46.22], [-1.72, 1.57, 46.15], [-8.1, 0.03, 46.09], [-12.38, 4.34, 45.68], [-3.68, 2.93, 45.26], [-3.73, 0.18, 45.07], [-10.67, 4.48, 44.93], [-9.61, 1.27, 44.91], [-7.09, 3.99, 44.69], [-6.11, 1.68, 44.65], [-0.37, 2.97, 44.48], [-0.4, 0.22, 44.37], [-4.38, 1.62, 43.9], [-8.63, 2.81, 43.5], [-2.33, 4.32, 43.43], [-8.67, 0.06, 43.36], [-2.4, 1.67, 43.21], [-0.28, 1.59, 42.99], [-11.11, 1.72, 42.93], [-4.67, 3.16, 42.68], [-10.14, 4.02, 42.51], [-4.73, 0.41, 42.41], [-0.57, 3.11, 41.72], [-7.78, 1.26, 41.66], [-0.61, 0.36, 41.54], [-6.87, 4.41, 41.25], [-4.99, 4.37, 41.17], [-2.9, 4.42, 40.96], [-9.28, 2.78, 40.81], [-2.93, 1.57, 40.74], [-9.31, 0.03, 40.67], [-0.89, 4.34, 40.26], [-4.89, 2.93, 39.84], [-4.93, 0.18, 39.66], [-11.88, 4.48, 39.52], [-10.82, 1.27, 39.49], [-8.3, 3.99, 39.27], [-7.31, 1.68, 39.23], [-1.58, 2.97, 39.06], [-1.61, 0.22, 38.95], [-5.59, 1.62, 38.48], [-9.84, 2.81, 38.09], [-3.54, 4.32, 38.01], [-9.88, 0.06, 37.95], [-3.61, 1.67, 37.79], [-1.49, 1.59, 37.58], [-12.32, 1.72, 37.51], [-5.88, 3.16, 37.26], [-11.35, 4.02, 37.1], [-5.94, 0.41, 37.0], [-1.84, 3.0, 36.19], [-8.98, 1.27, 36.18], [-1.78, 0.24, 36.24], [-8.04, 4.58, 35.77], [-6.19, 4.33, 35.74], [-4.11, 4.42, 35.67], [-10.51, 2.83, 35.33], [-4.18, 1.69, 35.43], [-10.53, 0.09, 35.26], [-2.26, 4.33, 34.84], [-6.1, 3.07, 34.29], [-5.9, 0.26, 34.3], [-0.57, 4.39, 33.95], [-11.97, 1.34, 34.05], [-9.64, 4.12, 33.71], [-8.42, 1.69, 33.77], [-3.04, 3.18, 33.54], [-2.88, 0.47, 33.81], [-6.72, 1.37, 33.06], [-11.14, 2.82, 32.66], [-4.92, 4.32, 32.22], [-11.12, 5.48, 32.66], [-4.89, 1.85, 32.12], [-2.9, 1.45, 32.23], [-1.12, 2.03, 31.97], [-12.69, 4.06, 31.91], [-7.04, 0.07, 31.85], [-2.96, 5.41, 31.25]], "relaxed_positions_A": [[-7.94, 0.92, 7.36], [-9.53, 1.83, 8.91], [-7.94, 0.92, 10.47], [-9.52, 1.83, 13.52], [-7.94, 0.92, 15.07], [-9.52, 1.83, 16.63], [-7.94, 0.92, 19.72], [-9.52, 1.83, 21.28], [-7.94, 0.92, 22.83], [-9.51, 1.85, 25.9], [-7.93, 0.94, 27.47], [-9.52, 1.86, 29.02], [-9.53, 3.67, 7.36], [-11.11, 4.58, 8.91], [-9.53, 3.67, 10.47], [-11.11, 4.58, 13.52], [-9.52, 3.67, 15.07], [-11.11, 4.58, 16.63], [-9.52, 3.67, 19.72], [-11.11, 4.58, 21.28], [-9.52, 3.67, 22.83], [-11.09, 4.61, 25.89], [-9.51, 3.68, 27.45], [-11.1, 4.61, 28.99], [-4.76, 0.92, 7.36], [-6.35, 1.83, 8.91], [-4.76, 0.92, 10.47], [-6.35, 1.83, 13.52], [-4.76, 0.92, 15.07], [-6.35, 1.83, 16.63], [-4.76, 0.92, 19.72], [-6.35, 1.83, 21.28], [-4.76, 0.92, 22.83], [-6.34, 1.85, 25.92], [-4.76, 0.95, 27.49], [-6.36, 1.86, 29.03], [-6.35, 3.67, 7.36], [-7.94, 4.58, 8.91], [-6.35, 3.67, 10.47], [-7.94, 4.58, 13.52], [-6.35, 3.67, 15.07], [-7.94, 4.58, 16.63], [-6.35, 3.67, 19.72], [-7.94, 4.58, 21.28], [-6.35, 3.67, 22.83], [-7.93, 4.61, 25.9], [-6.35, 3.69, 27.46], [-7.94, 4.6, 29.02], [-1.59, 0.92, 7.36], [-3.18, 1.83, 8.91], [-1.59, 0.92, 10.47], [-3.17, 1.83, 13.52], [-1.59, 0.92, 15.07], [-3.17, 1.83, 16.63], [-1.59, 0.92, 19.72], [-3.17, 1.83, 21.28], [-1.59, 0.92, 22.83], [-3.18, 1.86, 25.92], [-1.58, 0.95, 27.46], [-3.16, 1.89, 29.03], [-3.18, 3.67, 7.36], [-4.76, 4.58, 8.91], [-3.18, 3.67, 10.47], [-4.76, 4.58, 13.52], [-3.17, 3.67, 15.07], [-4.76, 4.58, 16.63], [-3.17, 3.67, 19.72], [-4.76, 4.58, 21.28], [-3.17, 3.67, 22.83], [-4.76, 4.62, 25.92], [-3.17, 3.7, 27.46], [-4.77, 4.6, 29.02], [-11.11, 0.92, 7.36], [-0.0, 1.83, 8.91], [-11.11, 0.92, 10.47], [0.0, 1.83, 13.52], [-11.11, 0.92, 15.07], [0.0, 1.83, 16.63], [-11.11, 0.92, 19.72], [0.0, 1.83, 21.28], [-11.11, 0.92, 22.83], [-12.69, 1.85, 25.89], [-11.1, 0.94, 27.45], [-12.67, 1.86, 29.0], [-0.0, 3.67, 7.36], [-1.59, 4.58, 8.91], [-0.0, 3.67, 10.47], [-1.59, 4.58, 13.52], [0.0, 3.67, 15.07], [-1.59, 4.58, 16.63], [0.0, 3.67, 19.72], [-1.59, 4.58, 21.28], [0.0, 3.67, 22.83], [-1.59, 4.62, 25.89], [-12.69, 3.69, 27.43], [-1.56, 4.61, 28.98], [-2.17, 2.78, 53.16], [-10.94, 2.77, 52.32], [-5.27, 1.26, 52.32], [-4.11, 4.75, 52.26], [-2.33, 4.17, 52.02], [-0.34, 4.63, 52.09], [-6.84, 2.67, 51.56], [-0.38, 1.58, 51.9], [-6.8, 0.03, 51.54], [-11.24, 4.11, 51.14], [-2.28, 3.09, 50.5], [-2.24, 0.33, 50.61], [-9.54, 4.48, 50.48], [-8.32, 1.29, 50.49], [-5.97, 4.01, 50.16], [-4.66, 1.64, 50.33], [-12.03, 3.01, 49.86], [-11.88, 0.3, 49.92], [-3.0, 1.56, 49.36], [-7.41, 2.79, 48.94], [-1.09, 4.39, 48.78], [-7.43, 0.03, 48.87], [-1.17, 1.64, 48.55], [-11.76, 1.54, 48.47], [-9.91, 1.78, 48.41], [-3.48, 3.06, 48.07], [-8.95, 3.98, 48.01], [-3.49, 0.31, 47.97], [-12.06, 3.08, 47.17], [-6.57, 1.23, 47.11], [-12.1, 0.33, 46.99], [-5.66, 4.37, 46.71], [-3.78, 4.34, 46.63], [-1.68, 4.38, 46.42], [-8.07, 2.75, 46.26], [-1.72, 1.54, 46.19], [-8.1, 0.0, 46.13], [-12.38, 4.31, 45.72], [-3.68, 2.9, 45.3], [-3.72, 0.15, 45.11], [-10.67, 4.44, 44.97], [-9.61, 1.24, 44.95], [-7.08, 3.96, 44.73], [-6.1, 1.65, 44.69], [-0.37, 2.94, 44.52], [-0.4, 0.19, 44.4], [-4.38, 1.59, 43.94], [-8.63, 2.78, 43.54], [-2.33, 4.29, 43.47], [-8.66, 0.03, 43.4], [-2.4, 1.64, 43.24], [-0.27, 1.56, 43.03], [-11.11, 1.68, 42.97], [-4.67, 3.13, 42.72], [-10.14, 3.99, 42.55], [-4.73, 0.37, 42.45], [-0.57, 3.08, 41.76], [-7.78, 1.23, 41.7], [-0.61, 0.33, 41.58], [-6.86, 4.37, 41.29], [-4.98, 4.34, 41.21], [-2.89, 4.38, 41.0], [-9.28, 2.75, 40.84], [-2.93, 1.54, 40.78], [-9.31, 0.0, 40.71], [-0.89, 4.31, 40.3], [-4.89, 2.9, 39.88], [-4.93, 0.15, 39.7], [-11.87, 4.44, 39.55], [-10.82, 1.24, 39.53], [-8.29, 3.96, 39.31], [-7.31, 1.65, 39.27], [-1.58, 2.94, 39.1], [-1.61, 0.19, 38.99], [-5.58, 1.59, 38.52], [-9.84, 2.78, 38.13], [-3.54, 4.29, 38.05], [-9.87, 0.03, 37.98], [-3.6, 1.64, 37.83], [-1.48, 1.56, 37.62], [-12.32, 1.68, 37.55], [-5.88, 3.13, 37.3], [-11.35, 3.99, 37.14], [-5.94, 0.37, 37.04], [-1.82, 2.99, 36.25], [-8.99, 1.24, 36.26], [-1.78, 0.23, 36.25], [-8.05, 4.54, 35.83], [-6.2, 4.3, 35.78], [-4.11, 4.39, 35.69], [-10.5, 2.8, 35.37], [-4.18, 1.65, 35.47], [-10.53, 0.06, 35.3], [-2.26, 4.3, 34.89], [-6.1, 3.03, 34.34], [-5.93, 0.24, 34.35], [-0.57, 4.37, 33.98], [-11.96, 1.31, 34.1], [-9.63, 4.09, 33.75], [-8.43, 1.69, 33.74], [-3.02, 3.1, 33.61], [-2.93, 0.4, 33.81], [-6.73, 1.35, 33.09], [-11.14, 2.8, 32.71], [-4.89, 4.3, 32.37], [-11.13, 5.46, 32.69], [-4.89, 1.86, 32.14], [-2.91, 1.41, 32.25], [-1.14, 2.0, 32.0], [-12.69, 4.03, 31.95], [-7.01, 0.02, 31.89], [-2.98, 5.39, 31.26]], "largest_force_eV_per_A": 0.062}, "notes_on_the_results": {"warnings": ["SrBi₂Ta₂O₉'s bare levels, and so the dipole, are those of its partly filled plane, and may be far from a real surface's. So may the line-up, where the crystals hardly bond."]}, "run_times": ["structure search with the learned potential PET-MAD and D3 (208 atoms): 1,128 s on 16 vCPUs (AMD EPYC).", "r²SCAN+rVV10 potentials and edges of a bulk crystal in our DFT code, 2 runs (6 to 28 atoms): 5 to 16 s each on 16 vCPUs (AMD EPYC, Intel Xeon).", "HSE06 band edges of a bulk crystal in our DFT code (6 atoms): 6 s on 16 vCPUs (AMD EPYC).", "HSE06 band edges of a bulk crystal in our DFT code (28 atoms): 33 s on 60 vCPUs (AMD EPYC).", "r²SCAN+rVV10 relaxation of a slab in our DFT code, 7 runs (96 to 208 atoms): 60 to 2,050 s each on 16 vCPUs (AMD EPYC).", "r²SCAN+rVV10 single point of a slab in our DFT code, 7 runs (96 to 208 atoms): 63 to 403 s each on 16 vCPUs (AMD EPYC)."]}